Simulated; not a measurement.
{"material": "C2/m As₂Te₃(001) on F-43m AlP(100)", "family": "junctions of semiconductors and insulators", "design": {"substrate": "AlP", "film": "As2Te3", "fit": 1}, "method": "One abrupt interface between two stoichiometric slabs in vacuum, at 0 K, with the film strained to the substrate. Indices are on the axes of each space group's standard setting. Each crystal was relaxed beforehand in r²SCAN+rVV10 in VASP. The learned potential PET-MAD ranked its faces and endings, and with D3 chose the arrangement, and but for magnetic metals and some other magnets set the film's thinning and inner displacements and each slab's far face, which DFT holds as they are. r²SCAN+rVV10 in our DFT code (PAW, 480 eV, dipole correction) relaxed up to 6 Å on each side of the interface, and the same atoms of each slab alone, for up to three pairs of endings. The values are those of the pair with the highest work of separation less the cost of its two cuts, which is the potential's less what the bare slabs gain in DFT. Band edges are those of the unstrained bulk crystals in HSE06, plus any spin–orbit shift from r²SCAN in VASP, lined up by the atoms' potentials in each slab's middle, and followed to the interface along any field there.", "check_against_measurements": {"summary": "The valence offsets were compared with published measurements on 103 pairs, whatever face was measured, and the conduction offsets on 40, many of them derived from measured gaps. They were 0.91 and 0.93 eV off (root mean square). Half of the valence offsets were within 0.38 eV, but 19 missed by over 1 eV, and the worst by 3.9 eV. Sorted afterwards, those with a face that is said to be made neutral by a partly filled plane, or with a warning of a field, did no better than predicting no change, and those with a gap of over 6 eV were about 1.2 eV off. The work and the dipole are unchecked. About a fifth of the library was added after this comparison: most of its magnets, ordered alloys and semimetals, every crystal of over 24 atoms, and those with Pr, Nd or a noble gas.", "properties": {"valence offset": {"bar": "missed, with a mean error in a change of 0.92 eV, against a bar of 0.35 and 1.76 for predicting no change", "least_change_taken_as_resolved": "0.95 eV"}, "conduction offset": {"bar": "missed, with a mean error in a change of 0.70 eV, against a bar of 0.35 and 1.42 for predicting no change", "least_change_taken_as_resolved": "0.95 eV"}}}, "known_limit": "Our DFT code often warns that a k-mesh, which is shifted off Γ, lacks the crystal's symmetry. For 107 bulk crystals with that warning, the HSE06 gaps were within 0.1 eV of VASP's. Its effect on the slabs is untested.", "warnings": ["Spin–orbit coupling may close or invert As₂Te₃'s gap, which these edges don't allow for, so they may be out by a few tenths of an eV.", "Nothing tests how far the two crystals would react in time, or whether this interface could be grown. Other faces, endings or oxygen contents can give very different values."], "caution": "Some of these results are doubtful; see the notes after them.", "substrate": {"formula": "AlP", "space_group": "F-43m", "lattice_lengths_A": [5.464, 5.464, 5.464], "face": "(100)", "cells_in_the_ending": 2, "outer_planes_before_relaxing": "Al, P₂ at 1.4 Å, Al₂ at 2.7 Å", "on_the_relaxed_bare_face": "each element's outermost atom lies at a depth of 0.0 Å for Al and 0.0 Å for P", "hse06_gap_eV": 2.27, "r2scan_rvv10_gap_without_spin_orbit_coupling_eV": 1.86, "spin_orbit_coupling_included": false, "bare_ionisation_energy_eV": 6.12, "bare_electron_affinity_eV": 3.85}, "film": {"formula": "As2Te3", "space_group": "C2/m", "lattice_lengths_A": [14.653, 4.022, 10.022], "face": "(001)", "cells_in_the_ending": 1, "outer_planes_before_relaxing": "As, Te at 1.0 Å, Te at 1.5 Å, As at 3.0 Å", "on_the_relaxed_bare_face": "each element's outermost atom lies at a depth of 0.0 Å for As and 0.8 Å for Te", "note": "The lattice lengths are the unstrained crystal's, and the bare levels the strained film's.", "hse06_gap_eV": 0.67, "r2scan_rvv10_gap_without_spin_orbit_coupling_eV": 0.57, "spin_orbit_coupling_included": true, "bare_ionisation_energy_eV": 4.91, "bare_electron_affinity_eV": 4.25}, "fit": "3 cells of As₂Te₃(001) on 6 of AlP(100), with [1-10] along [01-1], in 89.6 Å² and 174 atoms; the film is strained by +3.5% and −2.1% in the plane and −0.5% along its normal", "values": {"valence_offset_eV": 1.02, "conduction_offset_eV": -0.58, "work_of_separation_J_per_m2": 1.12, "shortest_distance_across_A": 2.37, "interface_dipole_eV": -0.18, "alignment": "straddling (type I), with the lower conduction edge in As₂Te₃ and the higher valence edge in As₂Te₃"}, "standard_errors": {}, "definitions": {"valence_offset_eV": "The film's valence edge less the substrate's.", "conduction_offset_eV": "The film's conduction edge less the substrate's.", "work_of_separation_J_per_m2": "The energy to part the interface into two relaxed slabs, with the film still strained.", "shortest_distance_across_A": "The shortest distance between an atom of the substrate and one of the film.", "interface_dipole_eV": "How far joining raises the film's levels against the substrate's, from where a common vacuum level puts them."}, "search": ["the learned potential PET-MAD, with D3's dispersion, relaxed 32 placings of 2 pairs of endings, and has a work of separation of 1.07 J/m² for this one", "AlP(100) is made neutral by a partly filled outer plane, and ends, before relaxing and in 2 cells of its face, in Al, P₂ at 1.4 Å, Al₂ at 2.7 Å", "As₂Te₃ ends, before relaxing and in one cell of its face, in As, Te at 1.0 Å, Te at 1.5 Å, As at 3.0 Å"], "other_endings": ["in the same DFT with AlP ending in P, Al₂ at 1.4 Å, P₂ at 2.7 Å, which ranks 0.39 J/m² behind: valence offset +0.92 eV, conduction offset −0.68 eV, dipole −1.55 eV and work of separation 1.04 J/m², with a bare ionisation energy of 7.38 eV for AlP and As–P nearest across (its joined cell's furthest atom, of As, moved 1.90 Å; less sure, for states deep in a bare slab's gap, a rearranged joined cell and the start of a reaction or of mixing)"], "bonding": "shortest distance across 2.37 Å (As–P, the film's atom first); contacts within 1.17 times their covalent radii and 0.7 Å of both atoms' shortest: As–P 6.7 per nm² at 2.37–2.52 Å, As–Al 2.2 per nm² at 2.51–2.71 Å, Te–Al 5.6 per nm² at 2.62–2.81 Å", "structure": {"cell_A": [[0.0, 7.727, 0.0], [-11.59, -3.863, 0.0], [0.0, 0.0, 60.48]], "symbols": "Al P P Al Al P P Al Al P P Al Al P P Al Al P P Al Al P P Al Al P P Al Al P P Al Al P P Al Al P P Al Al P P Al Al P P Al Al P P Al Al P P Al Al P P Al Al P P Al Al P P Al Al P P Al Al P P Al Al P P Al Al P P Al As Te Te As Te Te As Te Te As As Te Te As Te Te As Te Te As As Te Te As Te Te As Te Te As As Te Te As Te Te As Te Te As As Te Te As Te Te As Te Te As As Te Te As Te Te As Te Te As As Te Te As Te Te As Te Te As As Te Te As Te Te As Te Te As As Te Te As Te Te As Te Te As", "substrate_atoms": 84, "positions_from_the_learned_potential_A": [[-5.79, 1.93, 6.76], [-9.66, 3.62, 6.73], [-5.79, 4.12, 6.73], [-7.73, 0.0, 8.14], [-7.73, 3.86, 8.14], [-7.74, -1.93, 9.53], [-7.71, 1.93, 9.53], [-9.66, -1.93, 10.9], [-9.66, 1.93, 10.88], [-9.66, 3.86, 12.26], [-5.8, 3.86, 12.26], [0.0, 0.0, 13.62], [-7.73, 3.86, 13.62], [-7.73, -1.93, 14.99], [-7.73, 1.93, 14.99], [-5.8, 1.93, 16.35], [-9.66, 1.93, 16.35], [-9.66, 3.86, 17.72], [-5.8, 3.86, 17.72], [-11.58, 3.81, 19.06], [-7.73, 3.86, 19.1], [-7.69, -1.91, 20.47], [-7.74, 1.92, 20.47], [-9.63, -1.95, 21.79], [-9.71, 1.68, 21.79], [-9.65, 3.7, 22.97], [-5.74, 3.97, 23.32], [-7.79, 3.59, 24.43], [-9.65, -1.93, 6.76], [-1.93, 3.62, 6.73], [-9.66, 0.25, 6.73], [-11.59, 3.86, 8.14], [-0.0, 3.86, 8.14], [-0.02, 5.79, 9.53], [-11.57, -1.93, 9.53], [-1.93, 5.8, 10.9], [-1.93, 1.93, 10.88], [-1.93, 3.86, 12.26], [-9.66, 0.0, 12.26], [-3.86, 3.86, 13.62], [0.0, 3.86, 13.62], [0.0, 5.8, 14.99], [0.0, 1.93, 14.99], [-9.66, -1.93, 16.35], [-1.93, 1.93, 16.35], [-1.93, 3.86, 17.72], [-9.66, 0.0, 17.72], [-3.87, 3.92, 19.09], [-0.0, 3.83, 19.05], [-0.03, 5.73, 20.42], [-11.53, -1.97, 20.37], [-1.95, 5.79, 21.8], [-1.87, 1.89, 21.68], [-1.86, 3.79, 23.02], [-9.53, -0.16, 23.28], [-11.59, -0.17, 24.41], [-1.93, 5.8, 6.76], [-5.79, -0.25, 6.73], [-1.93, 0.25, 6.73], [-3.86, 3.86, 8.14], [-3.86, -0.0, 8.14], [-3.88, 1.93, 9.53], [-3.85, 5.79, 9.53], [-5.79, 1.93, 10.9], [-5.8, 5.79, 10.88], [-5.8, 0.0, 12.26], [-1.93, 0.0, 12.26], [-7.73, 0.0, 13.62], [-3.86, 0.0, 13.62], [-3.86, 1.93, 14.99], [-3.86, 5.8, 14.99], [-1.93, 5.8, 16.35], [-5.8, 5.8, 16.35], [-5.8, 0.0, 17.72], [-1.93, -0.0, 17.72], [-7.71, 0.01, 19.08], [-3.88, 0.03, 19.08], [-3.87, 1.97, 20.43], [-3.93, 5.86, 20.51], [-5.79, 2.13, 21.81], [-5.84, -1.85, 21.96], [-5.62, 0.25, 23.25], [-1.82, 0.01, 23.13], [-3.63, 0.68, 24.57], [-3.13, 2.12, 53.75], [-2.38, 4.45, 52.89], [-1.52, 0.46, 52.34], [-4.61, 4.34, 50.94], [-3.88, -1.0, 49.83], [-2.97, 2.73, 49.21], [-2.26, 5.16, 48.1], [-1.49, -0.08, 46.64], [-4.48, 4.94, 46.19], [-3.76, -0.47, 45.16], [-2.92, 2.98, 43.92], [-2.21, 5.31, 42.89], [-1.32, 1.31, 42.43], [-4.42, 5.09, 40.97], [-3.68, -0.22, 39.88], [-2.79, 3.52, 39.26], [-2.04, 5.94, 38.16], [-1.28, 0.7, 36.7], [-4.26, 5.72, 36.25], [-3.54, 0.31, 35.22], [-2.71, 3.77, 33.98], [-1.99, 6.09, 32.96], [-4.97, 3.38, 32.5], [-4.2, 5.87, 31.04], [-3.52, 0.6, 29.89], [-2.59, 4.43, 29.21], [-2.02, 6.84, 28.17], [-1.27, 2.38, 26.39], [-4.05, -1.31, 26.29], [-3.41, 3.19, 24.77], [-6.99, 3.41, 53.75], [-6.24, -1.99, 52.89], [-5.38, 1.74, 52.34], [-8.47, -2.1, 50.94], [-7.74, 0.29, 49.83], [-6.83, 4.02, 49.21], [-6.12, -1.28, 48.1], [-5.36, 1.21, 46.64], [-8.34, -1.5, 46.19], [-7.62, 0.82, 45.16], [-6.78, 4.27, 43.92], [-6.07, -1.13, 42.89], [-5.18, 2.6, 42.43], [-8.28, -1.35, 40.97], [-7.54, 1.07, 39.88], [-6.65, 4.81, 39.26], [-5.91, -0.5, 38.16], [-5.14, 1.99, 36.7], [-8.13, -0.72, 36.25], [-7.41, 1.6, 35.22], [-6.57, 5.05, 33.98], [-5.86, -0.35, 32.96], [-8.83, 4.67, 32.5], [-8.07, -0.57, 31.04], [-7.33, 1.78, 29.91], [-6.48, 5.36, 29.53], [-5.78, 0.0, 28.09], [-5.5, 2.34, 26.63], [-8.07, -0.53, 26.53], [-7.14, 1.16, 24.82], [-10.85, -3.03, 53.75], [-10.1, -0.7, 52.89], [-9.25, 3.03, 52.34], [-0.75, 3.05, 50.94], [-0.02, 5.44, 49.83], [-10.7, -2.42, 49.21], [-9.98, 0.01, 48.1], [-9.22, 2.5, 46.64], [-0.61, 3.65, 46.19], [-11.48, 2.11, 45.16], [-10.65, -2.17, 43.92], [-9.93, 0.16, 42.89], [-9.05, 3.89, 42.43], [-0.55, 3.8, 40.97], [-11.4, 2.36, 39.88], [-10.51, -1.63, 39.26], [-9.77, 0.79, 38.16], [-9.01, 3.28, 36.7], [-0.4, 4.43, 36.25], [-11.27, 2.89, 35.22], [-10.43, -1.38, 33.98], [-9.72, 0.94, 32.96], [-1.11, 2.09, 32.5], [-0.34, 4.58, 31.04], [-11.11, 3.13, 29.95], [-10.33, -0.89, 29.4], [-9.48, 1.7, 28.23], [-8.85, 4.12, 26.77], [-0.09, 5.77, 25.97], [-11.43, -3.63, 24.48]], "relaxed_positions_A": [[-5.79, 1.93, 6.76], [-9.66, 3.62, 6.73], [-5.79, 4.12, 6.73], [-7.73, 0.0, 8.14], [-7.73, 3.86, 8.14], [-7.74, -1.93, 9.53], [-7.71, 1.93, 9.53], [-9.66, -1.93, 10.9], [-9.66, 1.93, 10.88], [-9.66, 3.86, 12.26], [-5.8, 3.86, 12.26], [0.0, 0.0, 13.62], [-7.73, 3.86, 13.62], [-7.73, -1.93, 14.99], [-7.73, 1.93, 14.99], [-5.8, 1.93, 16.35], [-9.66, 1.93, 16.35], [-9.66, 3.86, 17.72], [-5.8, 3.86, 17.72], [-11.59, 3.84, 19.08], [-7.73, 3.83, 19.1], [-7.67, -1.96, 20.48], [-7.75, 1.88, 20.45], [-9.59, -2.09, 21.82], [-9.75, 1.78, 21.75], [-9.55, 3.65, 23.11], [-5.76, 3.82, 23.28], [-7.65, 3.36, 24.67], [-9.65, -1.93, 6.76], [-1.93, 3.62, 6.73], [-9.66, 0.25, 6.73], [-11.59, 3.86, 8.14], [-0.0, 3.86, 8.14], [-0.02, 5.79, 9.53], [-11.57, -1.93, 9.53], [-1.93, 5.8, 10.9], [-1.93, 1.93, 10.88], [-1.93, 3.86, 12.26], [-9.66, 0.0, 12.26], [-3.86, 3.86, 13.62], [0.0, 3.86, 13.62], [0.0, 5.8, 14.99], [0.0, 1.93, 14.99], [-9.66, -1.93, 16.35], [-1.93, 1.93, 16.35], [-1.93, 3.86, 17.72], [-9.66, 0.0, 17.72], [-3.87, 3.88, 19.1], [-0.0, 3.82, 19.08], [-0.07, 5.76, 20.42], [-11.53, -1.97, 20.45], [-1.97, 5.8, 21.85], [-1.89, 1.91, 21.78], [-1.94, 3.84, 23.11], [-9.77, -0.15, 23.23], [-11.78, -0.08, 24.67], [-1.93, 5.8, 6.76], [-5.79, -0.25, 6.73], [-1.93, 0.25, 6.73], [-3.86, 3.86, 8.14], [-3.86, -0.0, 8.14], [-3.88, 1.93, 9.53], [-3.85, 5.79, 9.53], [-5.79, 1.93, 10.9], [-5.8, 5.79, 10.88], [-5.8, 0.0, 12.26], [-1.93, 0.0, 12.26], [-7.73, 0.0, 13.62], [-3.86, 0.0, 13.62], [-3.86, 1.93, 14.99], [-3.86, 5.8, 14.99], [-1.93, 5.8, 16.35], [-5.8, 5.8, 16.35], [-5.8, 0.0, 17.72], [-1.93, 0.0, 17.72], [-7.72, -0.04, 19.08], [-3.87, 0.0, 19.09], [-3.86, 1.94, 20.45], [-3.9, 5.82, 20.49], [-5.8, 1.98, 21.8], [-5.79, -1.95, 21.93], [-5.75, 0.08, 23.25], [-1.97, 0.02, 23.21], [-3.8, 0.79, 24.67], [-3.0, 2.28, 53.99], [-2.25, 4.61, 53.13], [-1.4, 0.61, 52.57], [-4.48, 4.49, 51.18], [-3.76, -0.84, 50.07], [-2.85, 2.89, 49.45], [-2.13, 5.31, 48.34], [-1.37, 0.08, 46.88], [-4.35, 5.09, 46.43], [-3.63, -0.31, 45.39], [-2.79, 3.14, 44.16], [-2.08, 5.47, 43.13], [-1.19, 1.47, 42.67], [-4.29, 5.25, 41.21], [-3.55, -0.06, 40.11], [-2.66, 3.67, 39.5], [-1.92, 6.1, 38.4], [-1.15, 0.86, 36.94], [-4.14, 5.88, 36.49], [-3.42, 0.47, 35.45], [-2.58, 3.92, 34.22], [-1.87, 6.25, 33.19], [-4.84, 3.54, 32.73], [-4.08, 6.03, 31.27], [-3.37, 0.73, 30.04], [-2.48, 4.57, 29.42], [-1.88, 6.93, 28.27], [-1.33, 2.37, 26.56], [-3.99, -1.17, 26.5], [-3.77, 3.3, 24.73], [-6.86, 3.56, 53.99], [-6.12, -1.83, 53.13], [-5.26, 1.9, 52.57], [-8.35, -1.95, 51.18], [-7.62, 0.45, 50.07], [-6.71, 4.17, 49.45], [-6.0, -1.12, 48.34], [-5.23, 1.37, 46.88], [-8.21, -1.35, 46.43], [-7.49, 0.97, 45.39], [-6.66, 4.43, 44.16], [-5.94, -0.97, 43.13], [-5.06, 2.76, 42.67], [-8.15, -1.19, 41.21], [-7.41, 1.23, 40.11], [-6.52, 4.96, 39.5], [-5.78, -0.34, 38.4], [-5.02, 2.15, 36.94], [-8.0, -0.56, 36.49], [-7.28, 1.76, 35.45], [-6.44, 5.21, 34.22], [-5.73, -0.19, 33.19], [-8.71, 4.83, 32.73], [-7.94, -0.41, 31.27], [-7.15, 1.99, 30.28], [-6.35, 5.61, 29.68], [-5.49, 0.25, 28.33], [-5.86, 2.58, 26.69], [-7.87, -0.45, 26.66], [-7.8, 0.67, 24.3], [-10.73, -2.87, 53.99], [-9.98, -0.55, 53.13], [-9.12, 3.19, 52.57], [-0.62, 3.2, 51.18], [0.11, 5.6, 50.07], [-10.57, -2.26, 49.45], [-9.86, 0.16, 48.34], [-9.09, 2.65, 46.88], [-0.49, 3.81, 46.43], [-11.36, 2.26, 45.39], [-10.52, -2.01, 44.16], [-9.81, 0.32, 43.13], [-8.92, 4.04, 42.67], [-0.43, 3.96, 41.21], [-11.28, 2.51, 40.11], [-10.39, -1.48, 39.5], [-9.65, 0.95, 38.4], [-8.88, 3.44, 36.94], [-0.27, 4.59, 36.49], [-11.14, 3.04, 35.45], [-10.31, -1.23, 34.22], [-9.59, 1.1, 33.19], [-0.98, 2.25, 32.73], [-0.21, 4.74, 31.27], [-11.04, 3.3, 30.2], [-10.19, -0.55, 29.5], [-9.33, 1.87, 28.72], [-9.07, 4.77, 26.49], [0.13, 6.01, 26.06], [-11.51, -3.48, 24.46]], "largest_force_eV_per_A": 0.039}, "notes_on_the_results": {"warnings": ["AlP's bare levels, and so the dipole, are those of its partly filled plane, and may be far from a real surface's. So may the line-up, where the crystals hardly bond.", "The joined cell has rearranged, moving an atom of As in As₂Te₃ by 2.3 Å, and another search could end elsewhere.", "The crystals have begun to react or mix, and the values include that. These atoms have lost at least half of their shortest bonds to their own crystal, and are bonded to the other: 1 As of As₂Te₃ (from Te to P) and 1 Te of As₂Te₃ (from As to Al).", "Alone, the slab of AlP has rearranged, moving an atom of Al by 1.3 Å. Its bare levels are that slab's, and the work is measured against it."]}, "run_times": ["structure search with the learned potential PET-MAD and D3 (174 atoms): 364 s on 16 vCPUs (Intel Xeon).", "r²SCAN+rVV10 potentials and edges of a bulk crystal in our DFT code, 2 runs (2 to 10 atoms): 6 to 12 s each on 16 vCPUs (AMD EPYC).", "HSE06 band edges of a bulk crystal in our DFT code, 2 runs (2 to 10 atoms): 4 to 19 s each on 16 vCPUs (AMD EPYC).", "r²SCAN+rVV10 relaxation of a slab in our DFT code, 5 runs (84 to 174 atoms): 40 to 1,083 s each on 16 vCPUs (AMD EPYC).", "r²SCAN+rVV10 single point of a slab in our DFT code, 5 runs (84 to 174 atoms): 20 to 509 s each on 16 vCPUs (AMD EPYC, Intel Xeon)."]}